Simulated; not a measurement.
{"series": "Mn at the grain boundaries of Cu (fcc)", "what_changes": "the boundary", "about": "These values are gathered from the members' own records, and the series may have further members that aren't given here. A pair of members is compared in the methods that have both. The methods disagree on it if two put it in opposite orders, each by more than any stated margin, and it's otherwise too close to tell if one is within that margin. Signs are counted likewise. A percentage is null where the mean size is within the margin. Agreement between methods doesn't show that they're right.", "quantities": [{"quantity": "segregation energy, in eV: the guest's lowest form at the boundary less its lowest in the bulk, so negative where it's bound", "methods_and_checks": ["r²SCAN relaxations, from a learned potential's search, with the other methods as single points on those structures, scaled to their own lattices. They're at 0 K, with one guest in a small periodic cell. In our tests on 14 cases in metals, twice the area moved the lowest segregation energy by 0.04 eV on average (6% of the mean size, and at most 0.20 eV), and the change in the work of separation by 0.05 eV on average (5% of the mean size, and at most 0.39 eV). Harder searches on other potentials found a form over 0.05 eV lower, in the bulk or at the boundary, in none of 40 random cases, and on the faces in 1 of 40. This sort missed its lab check, of segregation energies in metals. Differences between guests' enthalpies in one metal were off by 0.43 eV, or 139% of their measured size. The median of three of our higher-energy boundaries stood for a polycrystal. Ours is the lowest site's energy at 0 K, while a measurement is made hot, and averages over many sites."], "members": [{"member": "Σ3 (111)[1-10] symmetric tilt boundary", "r²SCAN": 0.02, "PBEsol": 0.02, "RPBE": 0.02}, {"member": "Σ11 (113)[1-10] symmetric tilt boundary", "r²SCAN": -0.13, "PBEsol": -0.07, "RPBE": -0.07}, {"member": "Σ7 (111) twist boundary", "r²SCAN": -0.06, "PBEsol": -0.01, "RPBE": -0.02}, {"member": "Σ3 (112)[1-10] symmetric tilt boundary", "r²SCAN": -0.15}, {"member": "Σ9 (114)[1-10] symmetric tilt boundary", "r²SCAN": -0.29, "PBEsol": -0.19, "RPBE": -0.19}, {"member": "Σ9 (111)/(-1-15)[1-10] asymmetric tilt boundary"}, {"member": "Σ27 (115)[1-10] symmetric tilt boundary", "r²SCAN": -0.3, "PBEsol": -0.19, "RPBE": -0.19}, {"member": "Σ11 (332)[1-10] symmetric tilt boundary", "r²SCAN": -0.25, "PBEsol": -0.15, "RPBE": -0.15}, {"member": "Σ5 (001) twist boundary", "PBEsol": -0.14, "RPBE": -0.15}, {"member": "Σ13 (320)[001] symmetric tilt boundary", "r²SCAN": -0.43, "PBEsol": -0.28, "RPBE": -0.28}, {"member": "Σ9 (221)[1-10] symmetric tilt boundary", "r²SCAN": -0.11}, {"member": "Σ19 (331)[1-10] symmetric tilt boundary", "r²SCAN": -0.22, "PBEsol": -0.16, "RPBE": -0.15}, {"member": "Σ13 (431)[-111] symmetric tilt boundary", "r²SCAN": -0.43, "PBEsol": -0.28, "RPBE": -0.27}, {"member": "Σ13 (510)[001] symmetric tilt boundary", "r²SCAN": -0.6, "PBEsol": -0.41, "RPBE": -0.39}, {"member": "Σ7 (321)[-111] symmetric tilt boundary", "r²SCAN": -0.36}, {"member": "Σ5 (310)[001] symmetric tilt boundary", "r²SCAN": -0.56, "PBEsol": -0.39, "RPBE": -0.37}, {"member": "Σ17 (410)[001] symmetric tilt boundary", "r²SCAN": -0.58, "PBEsol": -0.4, "RPBE": -0.38}, {"member": "Σ5 (210)[001] symmetric tilt boundary", "r²SCAN": -0.3, "RPBE": -0.18}]}, {"quantity": "change in the ideal work of separation, in eV for each guest, when the boundary is parted into two free faces, with the guest in its lowest form on or just under either face", "methods_and_checks": ["r²SCAN relaxations, from a learned potential's search, with the other methods as single points on those structures, scaled to their own lattices. They're at 0 K, with one guest in a small periodic cell. In our tests on 14 cases in metals, twice the area moved the lowest segregation energy by 0.04 eV on average (6% of the mean size, and at most 0.20 eV), and the change in the work of separation by 0.05 eV on average (5% of the mean size, and at most 0.39 eV). Harder searches on other potentials found a form over 0.05 eV lower, in the bulk or at the boundary, in none of 40 random cases, and on the faces in 1 of 40. This sort passed its lab check, of the sign of a guest's effect on cohesion in metals. Most of those measurements are loose, and the size of the change is unchecked."], "members": [{"member": "Σ3 (111)[1-10] symmetric tilt boundary", "r²SCAN": -0.16}, {"member": "Σ11 (113)[1-10] symmetric tilt boundary"}, {"member": "Σ7 (111) twist boundary", "r²SCAN": -0.06}, {"member": "Σ3 (112)[1-10] symmetric tilt boundary", "r²SCAN": 0.02, "PBEsol": 0.15, "RPBE": 0.15}, {"member": "Σ9 (114)[1-10] symmetric tilt boundary", "r²SCAN": 0.06}, {"member": "Σ9 (111)/(-1-15)[1-10] asymmetric tilt boundary", "RPBE": 0.18}, {"member": "Σ27 (115)[1-10] symmetric tilt boundary", "RPBE": 0.18}, {"member": "Σ11 (332)[1-10] symmetric tilt boundary", "PBEsol": 0.18, "RPBE": 0.18}, {"member": "Σ5 (001) twist boundary", "r²SCAN": 0.07}, {"member": "Σ13 (320)[001] symmetric tilt boundary", "r²SCAN": 0.19, "PBEsol": 0.31, "RPBE": 0.33}, {"member": "Σ9 (221)[1-10] symmetric tilt boundary", "r²SCAN": -0.05}, {"member": "Σ19 (331)[1-10] symmetric tilt boundary", "r²SCAN": 0.05}, {"member": "Σ13 (431)[-111] symmetric tilt boundary", "PBEsol": 0.36, "RPBE": 0.29}, {"member": "Σ13 (510)[001] symmetric tilt boundary", "r²SCAN": 0.4, "RPBE": 0.46}, {"member": "Σ7 (321)[-111] symmetric tilt boundary", "PBEsol": 0.29, "RPBE": 0.29}, {"member": "Σ5 (310)[001] symmetric tilt boundary", "r²SCAN": 0.37}, {"member": "Σ17 (410)[001] symmetric tilt boundary", "r²SCAN": 0.38, "PBEsol": 0.45, "RPBE": 0.43}, {"member": "Σ5 (210)[001] symmetric tilt boundary", "RPBE": 0.29}]}]}